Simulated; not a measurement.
{"formula": "LaIrSbO", "space_group": "P4/nmm", "property": "plasma frequency and Fermi velocity", "method": {"name": "r²SCAN", "program": "The DFT code and BoltzTraP2 26.3.1", "known_error": "In our tests on 28 metals, its plasma frequencies missed the measured ones by 13% in the median and were mostly too high, most of all in the magnets Fe and FeSn, at 1.7 and 2.6 times the measured."}, "notes": ["BoltzTraP2 interpolated the bands from 312 irreducible k-points. The sums over the Fermi surface are at 300 K, without spin–orbit coupling. The plasma frequency is Drude's, unscreened. All electrons are taken to have one mean free path λ, which isn't calculated. Correlations that make electrons heavier are left out."], "values": {"plasma_frequency_eV": 3.08, "rms_fermi_velocity_1e5_m_per_s": 4.93, "resistivity_times_mean_free_path_1e-16_ohm_m2": 25.9, "lowest_plasma_frequency_eV": 0.81, "highest_plasma_frequency_eV": 3.73, "resistivity_times_mean_free_path_along_best_axis_1e-16_ohm_m2": 17.7, "resistivity_times_mean_free_path_along_worst_axis_1e-16_ohm_m2": 320}, "structure": {"origin_choice": 2, "cell": {"a": 4.218, "c": 9.038}, "sites": [["La", "2c", 0.25, 0.25, 0.372], ["Ir", "2a", 0.75, 0.25, 0], ["Sb", "2c", 0.25, 0.25, 0.831], ["O", "2b", 0.75, 0.25, 0.5]], "relaxed_in": "r²SCAN", "starting_structure": "a guess, made by putting other elements into a known structure and scaling its cell"}, "ground_state": {"method": "r²SCAN", "program": "dft", "energy_above_hull_meV_per_atom": 18, "magnetic_order": "none"}, "notes_on_the_results": {"notes": ["The plasma frequency is 3.73 eV in the ab plane and 0.81 along c, with a root mean square of 3.08. On their own k-mesh, these sums have 0.30 states per eV and atom at the Fermi level.", "The resistivity times λ is 17.7 × 10⁻¹⁶ Ω m² in the ab plane and 320 along c, with a harmonic mean of 25.9."]}, "run_times": {"this_property": ["r²SCAN single point with band energies, 2 runs (8 atoms, 294 k-points): 13 s (bands at 60 k-points) and 16 s (bands at 126 k-points) on 4 vCPUs (AMD EPYC).", "r²SCAN single point with band energies, 3 runs (8 atoms, 294 k-points): from 11 s to 13 s (both of those: bands at 320 k-points) on 16 vCPUs (AMD EPYC), summing to 36 s.", "BoltzTraP2, band interpolation and Boltzmann transport, 3 runs (8 atoms, 2 bands): from 2 s (60 irreducible k-points) to 2 s (312 irreducible k-points) on 4 vCPUs (AMD EPYC), summing to 6 s.", "Together these used 12 vCPU-minutes."]}}